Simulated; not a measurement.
{"property": "energy of slip along a plane", "host": "PbTe", "host_structure": "rock-salt", "slip": "slip by 1/2[1 -1 0] on (1 1 1)", "series": ["The slip by 1/2[1 -1 0] on (1 1 1) in rock-salt crystals", "Slip in rock-salt PbTe"], "definition": "It's the generalised stacking-fault energy: the excess over the perfect crystal, for each unit of area, as the crystal above a plane slips on that below. Its highest value is the unstable fault energy, and isn't a dislocation's Peierls barrier. On the straight path the atoms and the cell relax only along the normal. Its second half mirrors its first. On the free path they also relax sideways, at right angles to the vector. No atom relaxes along the vector, and the plane keeps its smallest cell, so a lower route may exist.", "method": "r²SCAN, with plane waves and PAW, in a leaning periodic cell of 12 atoms with no vacuum, and one slip plane in its 23 Å. The learned potential PET-MAD mapped 187 shifts, up to 1.6 Å to either side of the straight path. Its lowest route gave the free path's starts. The plane waves faded out smoothly about a cutoff of 330 eV, with Gaussian smearing of 0.05 eV, and energies are taken to zero width. It was relaxed on 6×6×2 (generalised) k-points, and its energy is on 10×10×3 (generalised). The DFT code's search for lower electronic states ran on each final structure, and included magnetic ones. HSE06, PBEsol and LDA repeated the highest points as single points on r²SCAN's structures, at 300, 300 and 300 eV. The structures were scaled by 0.986 for PBEsol and 0.976 for LDA, which brings the pure host to that functional's own volume. HSE06 took the coarser mesh, and its energies add r²SCAN's change from that to the finer one. There is no spin–orbit coupling, and no vibration or temperature. Neighbours are listed out to 3.99 Å, or to 1.22 times the nearest one's distance if that is more.", "known_errors": "The energy of slip hasn't been checked against measurements. Cells half as long again moved six curves' tops by 0.3% on average. A search on a wider grid, with about four times the points, found no lower unbroken path for any of 20 curves drawn at random.", "doubts": ["Some of these results are doubtful; see the notes after them."], "geometry_r2SCAN": {"vector_in_the_printed_cells_ang": [2.31, -4.002, 0.0], "its_length_ang": 4.621, "gap_between_the_atomic_planes_ang": 1.886}, "straight_path": {"highest_energy_mJ_per_m2": {"r2SCAN": 408, "HSE06": 406, "PBEsol": 549, "LDA": 610}, "agreement": "The methods agree on the sign. They span 204, or 41% of their mean size.", "its_share_of_the_vector": 0.5, "steepest_slope_r2SCAN_GPa": 3.0, "curve_r2SCAN": {"share_of_the_vector": [0.062, 0.125, 0.188, 0.25, 0.312, 0.375, 0.438, 0.5], "energy_mJ_per_m2": [42.7, 123, 208, 280, 336, 376, 400, 408], "restoring_stress_GPa": [2.23, 2.89, 2.65, 2.2, 1.65, 1.09, 0.54, 0.0], "expansion_along_the_normal_ang": [0.19, 0.42, 0.67, 0.86, 1.0, 1.11, 1.18, 1.2], "gap_on_the_mesh_eV": [1.22, 1.24, 1.18, 1.13, 1.08, 1.05, 1.04, 1.05], "shortest_distance_across_the_plane_ang": ["Pb–Te 3.20", "Pb–Te 3.16", "Pb–Te 3.15", "Pb–Te 3.14", "Pb–Te 3.15", "Pb–Te 3.16", "Pb–Te 3.17", "Pb–Te 3.17"]}, "at_the_highest_point_r2SCAN": {"on_the_coarser_mesh_mJ_per_m2": 391, "nearest_inequivalent_atoms": [{"element": "Pb", "height_ang": -5.3, "neighbours_ang": "3 Te at 3.136, 3 Te at 3.469", "bader_charge_e": 0.74}, {"element": "Te", "height_ang": -3.09, "neighbours_ang": "3 Pb at 3.136, 3 Pb at 3.469", "bader_charge_e": -0.74}, {"element": "Pb", "height_ang": -1.44, "neighbours_ang": "3 Te at 3.136, 1 Te at 3.167", "bader_charge_e": 0.73}, {"element": "Te", "height_ang": 1.44, "neighbours_ang": "3 Pb at 3.122, 1 Pb at 3.167", "bader_charge_e": -0.74}, {"element": "Pb", "height_ang": 3.06, "neighbours_ang": "3 Te at 3.122, 3 Te at 3.475", "bader_charge_e": 0.76}, {"element": "Te", "height_ang": 5.29, "neighbours_ang": "3 Pb at 3.134, 3 Pb at 3.475", "bader_charge_e": -0.75}], "cell_ang": [[4.621, 0.0, 0.0], [2.31, 4.002, 0.0], [-1.155, 2.001, 23.838]], "atoms_ang": ["Te 4.621 2.668 0.691", "Pb 2.310 1.334 2.338", "Te 2.310 4.002 4.557", "Pb 4.621 2.668 6.205", "Te 2.310 1.334 8.422", "Pb 2.310 4.002 10.071", "Te 3.466 4.669 12.944", "Pb 1.155 3.335 14.565", "Te 3.466 2.001 16.792", "Pb 3.466 4.669 18.437", "Te 1.155 3.335 20.659", "Pb 3.466 2.001 22.306"]}}, "free_path": {"highest_energy_mJ_per_m2": {"r2SCAN": 259, "HSE06": 259, "PBEsol": 317, "LDA": 349}, "agreement": "The methods agree on the sign. They span 90, or 30% of their mean size.", "its_share_of_the_vector": 0.4, "curve_r2SCAN": {"share_of_the_vector": [0.062, 0.125, 0.188, 0.25, 0.312, 0.375, 0.4, 0.438, 0.5, 0.562, 0.625, 0.688, 0.75, 0.812, 0.875, 0.938], "energy_mJ_per_m2": [39.7, 105, 165, 212, 243, 258, 259, 257, 252, 257, 258, 243, 212, 165, 105, 39.7], "restoring_stress_GPa": [1.95, 2.17, 1.83, 1.32, 0.81, 0.23, 0.02, -0.17, 0.0, 0.17, -0.23, -0.81, -1.32, -1.83, -2.17, -1.95], "expansion_along_the_normal_ang": [0.17, 0.35, 0.5, 0.63, 0.67, 0.68, 0.67, 0.63, 0.58, 0.63, 0.68, 0.67, 0.63, 0.5, 0.35, 0.17], "move_to_the_side_ang": [0.13, 0.29, 0.43, 0.63, 0.77, 0.99, 1.09, 1.17, 1.29, 1.17, 0.99, 0.77, 0.63, 0.43, 0.29, 0.13], "gap_on_the_mesh_eV": [1.2, 1.21, 1.18, 1.17, 1.18, 1.22, 1.25, 1.3, 1.33, 1.3, 1.22, 1.18, 1.17, 1.18, 1.21, 1.2], "shortest_distance_across_the_plane_ang": ["Pb–Te 3.24", "Pb–Te 3.25", "Pb–Te 3.27", "Pb–Te 3.31", "Pb–Te 3.34", "Pb–Te 3.40", "Pb–Te 3.41", "Pb–Te 3.44", "Pb–Te 3.50", "Pb–Te 3.44", "Pb–Te 3.40", "Pb–Te 3.34", "Pb–Te 3.31", "Pb–Te 3.27", "Pb–Te 3.25", "Pb–Te 3.24"]}, "at_the_highest_point_r2SCAN": {"on_the_coarser_mesh_mJ_per_m2": 247, "nearest_inequivalent_atoms": [{"element": "Pb", "height_ang": -5.09, "neighbours_ang": "2 Te at 3.155, 1 Te at 3.169, 1 Te at 3.406, 2 Te at 3.427", "bader_charge_e": 0.76}, {"element": "Te", "height_ang": -2.95, "neighbours_ang": "2 Pb at 3.181, 1 Pb at 3.205, 1 Pb at 3.406, 2 Pb at 3.427", "bader_charge_e": -0.77}, {"element": "Pb", "height_ang": -1.2, "neighbours_ang": "2 Te at 3.181, 1 Te at 3.205, 1 Te at 3.415, 1 Te at 3.438", "bader_charge_e": 0.76}, {"element": "Te", "height_ang": 1.2, "neighbours_ang": "2 Pb at 3.163, 1 Pb at 3.179, 1 Pb at 3.415, 1 Pb at 3.438", "bader_charge_e": -0.76}, {"element": "Pb", "height_ang": 2.91, "neighbours_ang": "2 Te at 3.163, 1 Te at 3.179, 1 Te at 3.409, 2 Te at 3.423", "bader_charge_e": 0.77}, {"element": "Te", "height_ang": 5.04, "neighbours_ang": "2 Pb at 3.156, 1 Pb at 3.163, 1 Pb at 3.409, 2 Pb at 3.423", "bader_charge_e": -0.76}], "cell_ang": [[4.621, 0.0, 0.0], [2.31, 4.002, 0.0], [1.864, -1.058, 23.303]], "atoms_ang": ["Te 4.613 2.664 0.730", "Pb 2.296 1.326 2.423", "Te 4.618 -0.002 4.554", "Pb 4.608 2.660 6.247", "Te 2.313 1.335 8.387", "Pb 4.607 -0.008 10.134", "Te 6.473 1.603 12.531", "Pb 4.151 0.263 14.240", "Te 4.161 2.936 16.377", "Pb 6.467 1.599 18.067", "Te 4.164 0.270 20.204", "Pb 4.159 2.935 21.896"]}}, "perfect_crystal_r2SCAN": {"space_group": "Fm-3m (225)", "unstrained_cell_to_which_the_indices_refer": {"a_ang": 6.535, "b_ang": 6.535, "c_ang": 6.535, "alpha": 90.0, "beta": 90.0, "gamma": 90.0}, "bulk_modulus_at_fixed_shape_and_sites_GPa": 42, "unstrained_gap_eV": 1.09, "atoms": [{"element": "Te", "neighbours_ang": "6 Pb at 3.267", "bader_charge_e": -0.78}, {"element": "Pb", "neighbours_ang": "6 Te at 3.267", "bader_charge_e": 0.78}]}, "notes_on_the_results": {"doubts": ["Bonds far from the fault changed by up to 0.16 Å (5%), so the crystal is soft or unstable, and the energy depends on the cell's height."]}, "run_times": ["r²SCAN relaxation of the perfect crystal, in the DFT code (2 atoms): 7 s on 8 vCPUs (AMD EPYC).", "a search of paths of slip on the learned potential PET-MAD (6 atoms): 29 s on 16 vCPUs (Intel Xeon).", "r²SCAN single points of the perfect crystal, in the DFT code (12 atoms): 25 s on 8 vCPUs (AMD EPYC 9755).", "r²SCAN relaxations and single points along a slip, in the DFT code, 4 runs (12 atoms): 136 to 2,385 s each on 16 vCPUs (AMD EPYC 9755).", "HSE06 single points on r²SCAN's structures, in the DFT code (12 atoms): 289 s on 16 vCPUs (AMD EPYC 9755).", "PBEsol search for the perfect crystal's volume, in the DFT code (2 atoms): 6 s on 8 vCPUs (AMD EPYC 9755).", "PBEsol single points on r²SCAN's structures, in the DFT code (12 atoms): 106 s on 16 vCPUs (AMD EPYC 9755).", "LDA search for the perfect crystal's volume, in the DFT code (2 atoms): 6 s on 8 vCPUs (AMD EPYC 9755).", "LDA single points on r²SCAN's structures, in the DFT code (12 atoms): 123 s on 16 vCPUs (AMD EPYC 9755)."]}